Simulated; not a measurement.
{"material": "Ia-3d Gd₃Ga₅O₁₂(110) on F-43m GaSb(110)", "family": "junctions of semiconductors and insulators", "design": {"substrate": "GaSb", "film": "Gd3Ga5O12", "fit": 1}, "method": "One abrupt interface between two stoichiometric slabs in vacuum, at 0 K, with the film strained to the substrate. Indices are on the axes of each space group's standard setting. Each crystal was relaxed beforehand in r²SCAN+rVV10 in VASP. The learned potential PET-MAD ranked its faces and endings, and with D3 chose the arrangement, and but for magnetic metals and some other magnets set the film's thinning and inner displacements and each slab's far face, which DFT holds as they are. r²SCAN+rVV10 in our DFT code (PAW, 480 eV, dipole correction) relaxed up to 6 Å on each side of the interface, and the same atoms of each slab alone, for up to three pairs of endings. The values are those of the pair with the highest work of separation less the cost of its two cuts, which is the potential's less what the bare slabs gain in DFT. Band edges are those of the unstrained bulk crystals in HSE06, plus any spin–orbit shift from r²SCAN in VASP, lined up by the atoms' potentials in each slab's middle, and followed to the interface along any field there.", "check_against_measurements": {"summary": "The valence offsets were compared with published measurements on 103 pairs, whatever face was measured, and the conduction offsets on 40, many of them derived from measured gaps. They were 0.91 and 0.93 eV off (root mean square). Half of the valence offsets were within 0.38 eV, but 19 missed by over 1 eV, and the worst by 3.9 eV. Sorted afterwards, those with a face that is said to be made neutral by a partly filled plane, or with a warning of a field, did no better than predicting no change, and those with a gap of over 6 eV were about 1.2 eV off. The work and the dipole are unchecked. About a fifth of the library was added after this comparison: most of its magnets, ordered alloys and semimetals, every crystal of over 24 atoms, and those with Pr, Nd or a noble gas.", "properties": {"valence offset": {"bar": "missed, with a mean error in a change of 0.92 eV, against a bar of 0.35 and 1.76 for predicting no change", "least_change_taken_as_resolved": "0.95 eV"}, "conduction offset": {"bar": "missed, with a mean error in a change of 0.70 eV, against a bar of 0.35 and 1.42 for predicting no change", "least_change_taken_as_resolved": "0.95 eV"}}}, "known_limit": "Where our DFT code holds a lanthanide's 4f shell in the core, it uses pslibrary's PAW files with an added f projector. That projector was set by agreement with VASP, so a repeat in VASP isn't wholly independent. Our DFT code often warns that a k-mesh, which is shifted off Γ, lacks the crystal's symmetry. For 107 bulk crystals with that warning, the HSE06 gaps were within 0.1 eV of VASP's. Its effect on the slabs is untested.", "warnings": ["The 4f electrons of Gd are held in the core, as for a trivalent atom, by pslibrary's PAW files with an added f projector that was set by agreement with VASP.", "Only those faces of Gd₃Ga₅O₁₂ that have small cells were tried, so it may have one of lower energy.", "Nothing tests how far the two crystals would react in time, or whether this interface could be grown. Other faces, endings or oxygen contents can give very different values."], "caution": "Some of these results are doubtful; see the notes after them.", "substrate": {"formula": "GaSb", "space_group": "F-43m", "lattice_lengths_A": [6.11, 6.11, 6.11], "face": "(110)", "cells_in_the_ending": 1, "outer_planes_before_relaxing": "GaSb, GaSb at 2.2 Å", "on_the_relaxed_bare_face": "each element's outermost atom lies at a depth of 0.0 Å for Sb and 0.8 Å for Ga", "hse06_gap_eV": 0.61, "r2scan_rvv10_gap_without_spin_orbit_coupling_eV": 0.49, "spin_orbit_coupling_included": true, "bare_ionisation_energy_eV": 4.55, "bare_electron_affinity_eV": 3.93}, "film": {"formula": "Gd3Ga5O12", "space_group": "Ia-3d", "lattice_lengths_A": [12.321, 12.321, 12.321], "face": "(110)", "cells_in_the_ending": 1, "outer_planes_before_relaxing": "O, GdGa at 0.4 Å, O₃ at 0.9 Å, Gd₂Ga₂O₄ at 1.6 Å (the cut goes through a plane of O₄, and leaves it partly filled, with O)", "on_the_relaxed_bare_face": "each element's outermost atom lies at a depth of 0.0 Å for O, 0.7 Å for Ga and 0.7 Å for Gd", "note": "The lattice lengths are the unstrained crystal's, and the bare levels the strained film's.", "hse06_gap_eV": 5.2, "r2scan_rvv10_gap_without_spin_orbit_coupling_eV": 4.09, "spin_orbit_coupling_included": true, "bare_ionisation_energy_eV": 6.69, "bare_electron_affinity_eV": 1.49}, "fit": "1 cell of Gd₃Ga₅O₁₂(110) on 4 of GaSb(110), with [1-11] along [1-1-1], in 105.6 Å² and 288 atoms; the film is strained by −0.8% and −0.8% in the plane and +0.7% along its normal", "values": {"valence_offset_eV": -3.1, "conduction_offset_eV": 1.48, "work_of_separation_J_per_m2": 1.21, "shortest_distance_across_A": 1.8, "interface_dipole_eV": -0.96, "alignment": "straddling (type I), with the lower conduction edge in GaSb and the higher valence edge in GaSb"}, "standard_errors": {}, "definitions": {"valence_offset_eV": "The film's valence edge less the substrate's.", "conduction_offset_eV": "The film's conduction edge less the substrate's.", "work_of_separation_J_per_m2": "The energy to part the interface into two relaxed slabs, with the film still strained.", "shortest_distance_across_A": "The shortest distance between an atom of the substrate and one of the film.", "interface_dipole_eV": "How far joining raises the film's levels against the substrate's, from where a common vacuum level puts them."}, "search": ["the learned potential PET-MAD, with D3's dispersion, relaxed 32 placings, and has a work of separation of 1.15 J/m² for this one", "GaSb ends, before relaxing and in one cell of its face, in GaSb, GaSb at 2.2 Å", "Gd₃Ga₅O₁₂ ends, before relaxing and in one cell of its face, in O, GdGa at 0.4 Å, O₃ at 0.9 Å, Gd₂Ga₂O₄ at 1.6 Å (the cut goes through a plane of O₄, and leaves it partly filled, with O)", "the potential has no spin, and was given Y in place of Gd"], "other_endings": [], "bonding": "shortest distance across 1.80 Å (O–Ga, the film's atom first); contacts within 1.17 times their covalent radii and 0.7 Å of both atoms' shortest: O–Ga 3.8 per nm² at 1.80–1.95 Å, Ga–Ga 0.9 per nm² at 2.44 Å, Ga–Sb 1.9 per nm² at 2.51–2.68 Å, Gd–Sb 1.9 per nm² at 3.17–3.63 Å", "structure": {"cell_A": [[8.64, 6.11, 0.0], [-8.64, 6.11, 0.0], [0.0, 0.0, 60.48]], "symbols": "Ga Sb Ga Sb Ga Sb Ga Sb Ga Sb Ga Sb Ga Sb Ga Sb Ga Sb Ga Sb Ga Sb Ga Sb Ga Sb Ga Sb Ga Sb Ga Sb Ga Sb Ga Sb Ga Sb Ga Sb Ga Sb Ga Sb Ga Sb Ga Sb Ga Sb Ga Sb Ga Sb Ga Sb Ga Sb Ga Sb Ga Sb Ga Sb Ga Sb Ga Sb Ga Sb Ga Sb Ga Sb Ga Sb Ga Sb Ga Sb Ga Sb Ga Sb Ga Sb Ga Sb O Gd Ga O O O Gd Gd Ga Ga O O O O O O O O Ga Ga Ga Ga O O O O O O O O Gd Gd Ga Ga O O O O Gd Gd Ga Ga O O O O Gd Gd Ga Ga O O O O O O O O Ga Ga Ga Ga O O O O O O O O Gd Gd Ga Ga O O O O Gd Gd Ga Ga O O O O Gd Gd Ga Ga O O O O O O O O Ga Ga Ga Ga O O O O O O O O Gd Gd Ga Ga O O O O Gd Gd Ga Ga O O O O Gd Gd Ga Ga O O O O O O O O Ga Ga Ga Ga O O O O O O O O Gd Gd Ga Ga O O O O Gd Gd Ga Ga O O O O Gd Gd Ga Ga O O O O O O O O Ga Ga Ga Ga O O O O O O O O Gd Gd Ga Ga O O O Gd Ga O", "substrate_atoms": 88, "positions_from_the_learned_potential_A": [[-0.01, 6.57, 8.23], [-2.17, 7.85, 7.45], [-2.16, 9.14, 9.79], [0.0, 10.68, 9.92], [-4.32, 6.12, 12.06], [-2.16, 7.66, 12.02], [-2.16, 9.16, 14.21], [4.32, 4.58, 14.21], [-4.32, 6.11, 16.37], [-2.16, 7.64, 16.37], [-2.16, 9.16, 18.53], [4.32, 4.58, 18.53], [-4.32, 6.11, 20.69], [-2.16, 7.64, 20.69], [-2.16, 9.16, 22.85], [4.32, 4.58, 22.85], [-4.4, 6.11, 24.99], [-2.18, 7.53, 24.94], [-2.29, 8.92, 27.16], [4.32, 4.48, 27.27], [-3.58, 6.22, 30.86], [-1.89, 7.65, 29.49], [-4.33, 6.57, 8.23], [2.15, 1.74, 7.45], [2.16, 3.03, 9.79], [4.32, 4.57, 9.92], [0.0, 0.01, 12.06], [2.16, 1.55, 12.02], [2.16, 3.05, 14.21], [-0.0, 4.58, 14.21], [0.0, 0.0, 16.37], [2.16, 1.53, 16.37], [2.16, 3.05, 18.53], [-0.0, 4.58, 18.53], [0.0, 0.0, 20.69], [-6.48, 7.64, 20.69], [2.16, 3.05, 22.85], [-0.0, 4.58, 22.85], [8.58, 6.09, 25.02], [2.1, 1.52, 24.94], [2.13, 2.96, 27.14], [0.12, 4.71, 27.32], [0.08, 12.1, 28.8], [-6.17, 7.18, 28.93], [4.31, 6.57, 8.23], [2.15, 7.85, 7.45], [2.16, 9.14, 9.79], [-4.32, 4.57, 9.92], [0.0, 6.12, 12.06], [2.16, 7.66, 12.02], [2.16, 9.16, 14.21], [-0.0, 10.69, 14.21], [0.0, 6.11, 16.37], [2.16, 7.64, 16.37], [2.16, 9.16, 18.53], [-0.0, 10.69, 18.53], [0.0, 6.11, 20.69], [2.16, 7.64, 20.69], [2.16, 9.16, 22.85], [-0.0, 10.69, 22.85], [0.07, 6.11, 25.05], [2.25, 7.63, 25.02], [2.33, 9.17, 27.18], [-0.03, 10.34, 26.97], [0.3, 6.09, 29.64], [2.42, 7.68, 29.4], [-0.01, 0.46, 8.23], [-2.17, 1.74, 7.45], [-2.16, 3.03, 9.79], [0.0, 4.57, 9.92], [4.32, 6.12, 12.06], [-2.16, 1.55, 12.02], [-2.16, 3.05, 14.21], [-4.32, 4.58, 14.21], [4.32, 6.11, 16.37], [-2.16, 1.53, 16.37], [-2.16, 3.05, 18.53], [-4.32, 4.58, 18.53], [4.32, 6.11, 20.69], [6.48, 7.64, 20.69], [-2.16, 3.05, 22.85], [-4.32, 4.58, 22.85], [4.38, 6.05, 25.09], [-2.18, 1.62, 25.05], [-2.2, 3.5, 27.06], [-4.49, 4.96, 27.36], [4.5, 6.16, 29.41], [-2.03, 1.5, 28.7], [3.21, 8.86, 53.03], [-6.83, 6.95, 52.52], [1.82, 9.73, 52.48], [0.13, 10.19, 52.88], [-3.46, 4.75, 52.15], [-1.32, 3.05, 52.21], [5.11, 8.6, 51.96], [-1.42, 5.22, 51.65], [-3.25, 8.24, 51.53], [-1.2, 11.13, 51.86], [5.73, 5.59, 51.99], [-1.63, 7.69, 51.86], [1.52, 2.51, 51.41], [-6.35, 5.13, 51.47], [-4.77, 7.27, 51.58], [-0.07, 0.36, 51.47], [0.38, 6.5, 50.9], [3.75, 7.06, 50.88], [4.41, 5.37, 50.6], [-0.32, 2.3, 50.77], [-4.52, 5.28, 50.7], [-0.24, 8.24, 50.57], [-0.94, 10.12, 50.3], [-3.78, 9.55, 50.41], [-4.28, 3.47, 49.94], [-0.46, 4.09, 49.87], [-1.98, 1.89, 49.84], [-2.76, 5.71, 49.81], [2.67, 4.67, 49.64], [1.44, 8.98, 49.9], [2.96, 2.32, 49.62], [0.85, 11.45, 49.55], [3.12, 8.24, 49.66], [0.93, 5.3, 49.63], [-5.54, 6.01, 49.14], [0.83, 1.51, 49.1], [-0.96, 7.98, 48.78], [5.03, 5.58, 48.8], [-2.35, 3.74, 48.5], [-2.31, 9.86, 48.4], [-2.37, 6.83, 48.42], [6.35, 6.82, 48.48], [-3.7, 8.03, 48.07], [7.67, 5.61, 48.06], [0.9, 5.95, 47.86], [3.06, 7.68, 47.88], [0.93, 8.3, 47.36], [3.06, 5.27, 47.4], [0.88, 2.22, 47.41], [-5.56, 5.28, 47.43], [1.37, 10.68, 47.43], [2.59, 2.91, 47.4], [5.92, 7.97, 47.12], [-1.96, 5.63, 47.12], [-0.43, 3.46, 47.03], [-4.25, 4.04, 47.04], [4.84, 4.05, 46.53], [-0.88, 9.55, 46.53], [-0.18, 11.38, 46.3], [4.14, 8.33, 46.3], [-4.5, 8.33, 46.3], [-0.18, 5.27, 46.3], [-5.2, 6.49, 46.07], [0.52, 1.0, 46.07], [0.07, 7.09, 45.56], [3.89, 6.51, 45.56], [2.36, 8.69, 45.48], [1.6, 4.92, 45.48], [6.92, 5.95, 45.23], [-2.96, 7.65, 45.23], [-1.26, 2.22, 45.2], [-3.42, 5.27, 45.2], [-1.25, 8.33, 45.19], [5.21, 5.27, 45.19], [-1.25, 4.62, 44.74], [-3.43, 2.88, 44.74], [3.33, 2.56, 44.51], [0.63, 11.04, 44.51], [1.98, 6.8, 44.11], [-6.66, 6.8, 44.11], [1.98, 3.75, 44.1], [1.98, 9.85, 44.1], [0.65, 2.55, 43.7], [-5.33, 4.94, 43.7], [5.21, 4.6, 43.47], [-1.25, 9.01, 43.47], [-3.42, 8.33, 43.01], [7.38, 5.27, 43.01], [5.22, 8.33, 43.02], [-1.25, 5.27, 43.01], [-2.97, 5.95, 42.98], [-1.71, 1.54, 42.98], [1.61, 8.68, 42.73], [2.35, 4.93, 42.73], [3.88, 7.1, 42.65], [0.08, 6.5, 42.65], [0.54, 0.39, 42.14], [-5.22, 7.1, 42.14], [-4.5, 5.27, 41.91], [-0.18, 8.33, 41.91], [4.14, 5.27, 41.91], [-0.18, 2.22, 41.91], [-0.9, 4.05, 41.68], [-3.78, 3.44, 41.69], [4.4, 3.45, 41.17], [-0.44, 10.15, 41.18], [-1.97, 7.98, 41.09], [5.93, 5.62, 41.09], [-6.03, 4.59, 40.84], [1.35, 2.9, 40.84], [3.06, 8.33, 40.81], [0.9, 5.27, 40.81], [3.07, 2.22, 40.81], [0.9, 11.38, 40.81], [3.07, 5.95, 40.35], [0.89, 7.65, 40.35], [-1.01, 1.89, 40.12], [-3.67, 5.6, 40.12], [-2.34, 9.86, 39.71], [-2.34, 3.75, 39.72], [6.29, 6.8, 39.72], [-2.34, 6.8, 39.72], [4.95, 7.99, 39.31], [-0.99, 5.61, 39.31], [-7.75, 5.93, 39.08], [-5.57, 7.67, 39.08], [0.9, 2.22, 38.62], [-5.58, 5.27, 38.62], [0.89, 8.33, 38.63], [3.07, 5.28, 38.63], [1.36, 4.6, 38.59], [2.6, 9.01, 38.59], [-2.72, 7.97, 38.35], [6.68, 5.63, 38.35], [-0.43, 9.57, 38.26], [4.39, 4.04, 38.26], [-3.8, 4.05, 37.75], [-0.88, 3.44, 37.75], [-0.18, 5.27, 37.52], [-4.5, 8.33, 37.52], [4.14, 8.33, 37.52], [-0.18, 11.38, 37.52], [3.44, 6.49, 37.29], [0.52, 7.11, 37.29], [0.07, 0.98, 36.78], [-4.75, 6.51, 36.79], [2.36, 2.58, 36.7], [1.6, 11.03, 36.7], [-1.71, 5.98, 36.43], [5.65, 7.6, 36.42], [-1.28, 8.33, 36.46], [5.19, 5.26, 36.4], [-1.31, 2.19, 36.47], [-3.4, 5.28, 36.44], [-1.25, 10.73, 35.99], [-3.45, 9.0, 35.94], [3.35, 8.62, 35.71], [0.64, 4.98, 35.73], [-6.63, 6.8, 35.42], [2.0, 6.79, 35.33], [2.05, 9.85, 35.38], [1.97, 3.78, 35.38], [0.67, 8.68, 35.05], [3.31, 4.94, 34.89], [-3.44, 4.58, 34.74], [-1.27, 2.93, 34.81], [5.22, 8.3, 34.1], [-1.27, 5.3, 34.14], [-3.43, 8.34, 34.21], [7.38, 5.36, 34.3], [5.61, 5.85, 34.15], [-1.68, 7.74, 34.19], [1.58, 2.53, 34.08], [-6.23, 4.96, 34.05], [-4.81, 7.18, 33.92], [0.16, 0.34, 33.95], [0.52, 6.56, 33.27], [3.36, 7.09, 33.23], [4.0, 5.3, 32.99], [-0.2, 2.3, 33.37], [-4.46, 5.22, 33.25], [-0.05, 8.39, 33.34], [-0.88, 10.18, 33.01], [-3.79, 9.48, 32.76], [-4.46, 3.42, 32.53], [-0.29, 4.04, 32.64], [-1.82, 1.65, 32.56], [-2.79, 5.74, 32.4], [2.52, 4.5, 32.08], [1.23, 9.14, 32.16], [2.79, 2.31, 32.22], [1.12, 11.4, 32.2], [2.9, 8.38, 31.93], [0.84, 5.26, 31.87], [-5.32, 6.03, 31.59], [0.78, 1.54, 31.63], [4.94, 5.55, 31.12], [-2.2, 10.2, 31.31], [-1.0, 1.37, 31.0], [-0.55, 11.6, 30.59]], "relaxed_positions_A": [[-0.01, 6.57, 8.23], [-2.17, 7.85, 7.45], [-2.16, 9.14, 9.79], [0.0, 10.68, 9.92], [-4.32, 6.12, 12.06], [-2.16, 7.66, 12.02], [-2.16, 9.16, 14.21], [4.32, 4.58, 14.21], [-4.32, 6.11, 16.37], [-2.16, 7.64, 16.37], [-2.16, 9.16, 18.53], [4.32, 4.58, 18.53], [-4.32, 6.11, 20.69], [-2.16, 7.64, 20.69], [-2.16, 9.16, 22.85], [4.32, 4.58, 22.85], [-4.4, 6.15, 24.93], [-2.17, 7.54, 24.94], [-2.33, 8.88, 27.18], [4.3, 4.46, 27.29], [-3.57, 6.19, 30.89], [-1.89, 7.59, 29.49], [-4.33, 6.57, 8.23], [2.15, 1.74, 7.45], [2.16, 3.03, 9.79], [4.32, 4.57, 9.92], [0.0, 0.01, 12.06], [2.16, 1.55, 12.02], [2.16, 3.05, 14.21], [0.0, 4.58, 14.21], [0.0, 0.0, 16.37], [2.16, 1.53, 16.37], [2.16, 3.05, 18.53], [0.0, 4.58, 18.53], [0.0, 0.0, 20.69], [-6.48, 7.64, 20.69], [2.16, 3.05, 22.85], [0.0, 4.58, 22.85], [8.55, 6.08, 25.03], [2.08, 1.52, 24.92], [2.13, 2.92, 27.13], [0.14, 4.7, 27.33], [0.09, 12.1, 28.79], [-6.09, 7.08, 28.88], [4.31, 6.57, 8.23], [2.15, 7.85, 7.45], [2.16, 9.14, 9.79], [-4.32, 4.57, 9.92], [0.0, 6.12, 12.06], [2.16, 7.66, 12.02], [2.16, 9.16, 14.21], [0.0, 10.69, 14.21], [0.0, 6.11, 16.37], [2.16, 7.64, 16.37], [2.16, 9.16, 18.53], [0.0, 10.69, 18.53], [0.0, 6.11, 20.69], [2.16, 7.64, 20.69], [2.16, 9.16, 22.85], [0.0, 10.69, 22.85], [0.07, 6.09, 25.05], [2.24, 7.61, 25.01], [2.29, 9.15, 27.15], [-0.08, 10.32, 26.97], [0.34, 6.08, 29.66], [2.43, 7.71, 29.39], [-0.01, 0.46, 8.23], [-2.17, 1.74, 7.45], [-2.16, 3.03, 9.79], [0.0, 4.57, 9.92], [4.32, 6.12, 12.06], [-2.16, 1.55, 12.02], [-2.16, 3.05, 14.21], [-4.32, 4.58, 14.21], [4.32, 6.11, 16.37], [-2.16, 1.53, 16.37], [-2.16, 3.05, 18.53], [-4.32, 4.58, 18.53], [4.32, 6.11, 20.69], [6.48, 7.64, 20.69], [-2.16, 3.05, 22.85], [-4.32, 4.58, 22.85], [4.37, 6.05, 25.09], [-2.21, 1.65, 25.06], [-2.2, 3.52, 27.1], [-4.56, 4.97, 27.27], [4.49, 6.14, 29.42], [-2.04, 1.5, 28.72], [3.22, 8.86, 53.09], [-6.82, 6.94, 52.58], [1.83, 9.73, 52.54], [0.14, 10.19, 52.94], [-3.45, 4.75, 52.21], [-1.31, 3.04, 52.27], [5.12, 8.59, 52.02], [-1.41, 5.21, 51.7], [-3.24, 8.24, 51.59], [-1.19, 11.12, 51.92], [5.74, 5.58, 52.05], [-1.62, 7.68, 51.92], [1.53, 2.5, 51.47], [-6.34, 5.13, 51.53], [-4.76, 7.26, 51.63], [-0.06, 0.36, 51.52], [0.39, 6.49, 50.96], [3.76, 7.06, 50.94], [4.42, 5.36, 50.66], [-0.31, 2.29, 50.83], [-4.51, 5.28, 50.75], [-0.23, 8.24, 50.62], [-0.93, 10.11, 50.36], [-3.77, 9.54, 50.47], [-4.27, 3.47, 50.0], [-0.45, 4.08, 49.93], [-1.97, 1.88, 49.9], [-2.75, 5.7, 49.87], [2.68, 4.66, 49.7], [1.45, 8.98, 49.96], [2.97, 2.31, 49.68], [0.86, 11.44, 49.61], [3.13, 8.23, 49.71], [0.94, 5.3, 49.68], [-5.53, 6.0, 49.19], [0.84, 1.51, 49.15], [-0.95, 7.97, 48.83], [5.04, 5.57, 48.86], [-2.34, 3.74, 48.56], [-2.3, 9.85, 48.46], [-2.36, 6.82, 48.47], [6.36, 6.82, 48.54], [-3.69, 8.03, 48.13], [7.68, 5.6, 48.12], [0.91, 5.94, 47.91], [3.07, 7.67, 47.93], [0.94, 8.29, 47.42], [3.07, 5.27, 47.46], [0.89, 2.21, 47.47], [-5.55, 5.28, 47.49], [1.38, 10.67, 47.48], [2.6, 2.91, 47.45], [5.93, 7.96, 47.18], [-1.95, 5.63, 47.18], [-0.42, 3.45, 47.09], [-4.24, 4.03, 47.09], [4.85, 4.05, 46.58], [-0.87, 9.54, 46.59], [-0.17, 11.38, 46.36], [4.15, 8.32, 46.36], [-4.49, 8.32, 46.36], [-0.17, 5.27, 46.36], [-5.19, 6.49, 46.13], [0.53, 0.99, 46.13], [0.08, 7.09, 45.62], [3.9, 6.51, 45.62], [2.37, 8.68, 45.53], [1.61, 4.91, 45.53], [6.93, 5.94, 45.29], [-2.95, 7.65, 45.29], [-1.25, 2.21, 45.26], [-3.41, 5.27, 45.26], [-1.24, 8.33, 45.25], [5.22, 5.27, 45.25], [-1.24, 4.61, 44.8], [-3.42, 2.87, 44.8], [3.34, 2.55, 44.56], [0.64, 11.04, 44.57], [1.99, 6.8, 44.16], [-6.65, 6.8, 44.16], [1.99, 3.74, 44.16], [1.99, 9.85, 44.16], [0.66, 2.54, 43.76], [-5.32, 4.94, 43.76], [5.22, 4.59, 43.53], [-1.24, 9.0, 43.53], [-3.41, 8.32, 43.07], [7.39, 5.27, 43.07], [5.23, 8.32, 43.07], [-1.24, 5.27, 43.07], [-2.96, 5.94, 43.03], [-1.7, 1.53, 43.03], [1.62, 8.67, 42.79], [2.36, 4.92, 42.79], [3.89, 7.09, 42.7], [0.09, 6.5, 42.7], [0.55, 0.38, 42.19], [-5.21, 7.09, 42.2], [-4.49, 5.27, 41.97], [-0.17, 8.32, 41.97], [4.15, 5.27, 41.97], [-0.17, 2.21, 41.97], [-0.89, 4.04, 41.74], [-3.77, 3.44, 41.74], [4.41, 3.44, 41.23], [-0.43, 10.15, 41.23], [-1.96, 7.97, 41.15], [5.94, 5.62, 41.15], [-6.02, 4.59, 40.9], [1.36, 2.89, 40.9], [3.08, 8.32, 40.87], [0.91, 5.27, 40.87], [3.08, 2.21, 40.86], [0.91, 11.38, 40.86], [3.08, 5.95, 40.41], [0.9, 7.65, 40.41], [-1.0, 1.88, 40.18], [-3.66, 5.6, 40.18], [-2.33, 9.85, 39.77], [-2.33, 3.74, 39.77], [6.3, 6.79, 39.78], [-2.33, 6.8, 39.78], [4.96, 7.98, 39.37], [-0.98, 5.61, 39.37], [-7.74, 5.93, 39.14], [-5.56, 7.66, 39.14], [0.91, 2.21, 38.68], [-5.57, 5.27, 38.68], [0.9, 8.32, 38.69], [3.08, 5.27, 38.69], [1.37, 4.59, 38.65], [2.61, 9.0, 38.64], [-2.71, 7.96, 38.4], [6.69, 5.63, 38.4], [-0.42, 9.56, 38.32], [4.4, 4.03, 38.32], [-3.79, 4.05, 37.81], [-0.87, 3.43, 37.81], [-0.17, 5.27, 37.58], [-4.49, 8.32, 37.58], [4.15, 8.32, 37.58], [-0.17, 11.38, 37.58], [3.45, 6.49, 37.35], [0.53, 7.1, 37.35], [0.08, 0.98, 36.84], [-4.74, 6.51, 36.84], [2.37, 2.57, 36.76], [1.61, 11.02, 36.76], [-1.7, 5.96, 36.49], [5.66, 7.61, 36.48], [-1.27, 8.32, 36.49], [5.2, 5.26, 36.44], [-1.29, 2.2, 36.52], [-3.39, 5.27, 36.49], [-1.22, 10.74, 36.02], [-3.46, 8.99, 35.98], [3.36, 8.62, 35.78], [0.65, 4.96, 35.79], [-6.63, 6.8, 35.45], [2.01, 6.78, 35.35], [2.06, 9.85, 35.44], [1.99, 3.77, 35.43], [0.67, 8.69, 35.08], [3.33, 4.92, 34.91], [-3.45, 4.57, 34.79], [-1.24, 2.93, 34.85], [5.23, 8.3, 34.13], [-1.26, 5.29, 34.18], [-3.42, 8.35, 34.24], [7.39, 5.35, 34.32], [5.62, 5.85, 34.16], [-1.68, 7.74, 34.21], [1.59, 2.55, 34.11], [-6.22, 4.94, 34.09], [-4.79, 7.17, 33.95], [0.17, 0.34, 33.96], [0.54, 6.55, 33.31], [3.36, 7.08, 33.24], [4.03, 5.3, 33.01], [-0.19, 2.28, 33.39], [-4.46, 5.22, 33.29], [-0.04, 8.38, 33.36], [-0.86, 10.18, 33.02], [-3.77, 9.5, 32.8], [-4.47, 3.44, 32.53], [-0.27, 4.02, 32.64], [-1.81, 1.65, 32.57], [-2.78, 5.72, 32.44], [2.54, 4.52, 32.09], [1.22, 9.09, 32.15], [2.81, 2.31, 32.24], [1.14, 11.38, 32.19], [2.91, 8.37, 31.94], [0.85, 5.26, 31.9], [-5.31, 6.03, 31.61], [0.78, 1.55, 31.63], [4.93, 5.56, 31.13], [-2.18, 10.19, 31.29], [-0.99, 1.39, 31.0], [-0.54, 11.61, 30.57]], "largest_force_eV_per_A": 0.02}, "notes_on_the_results": {"warnings": ["Gd₃Ga₅O₁₂'s bare levels, and so the dipole, are those of its partly filled plane, and may be far from a real surface's. So may the line-up, where the crystals hardly bond.", "The joined cell has rearranged, moving an atom of Ga in GaSb by 1.7 Å and an atom of Ga in Gd₃Ga₅O₁₂ by 1.5 Å, and another search could end elsewhere.", "The crystals have begun to react or mix, and the values include that. These atoms have lost at least half of their shortest bonds to their own crystal, and are bonded to the other: 1 O of Gd₃Ga₅O₁₂ (from Ga to Ga)."]}, "run_times": ["structure search with the learned potential PET-MAD and D3 (288 atoms): 1,528 s on 16 vCPUs (AMD EPYC).", "r²SCAN+rVV10 potentials and edges of a bulk crystal in our DFT code (2 atoms): 4 s on 16 vCPUs (AMD EPYC).", "HSE06 band edges of a bulk crystal in our DFT code (2 atoms): 8 s on 16 vCPUs (AMD EPYC).", "r²SCAN+rVV10 potentials and edges of a bulk crystal in our DFT code (80 atoms): 51 s on 16 vCPUs (Intel Xeon).", "HSE06 band edges of a bulk crystal in our DFT code (80 atoms): 494 s on 60 vCPUs (AMD EPYC).", "r²SCAN+rVV10 relaxation of a slab in our DFT code (288 atoms): 7,775 s on 60 vCPUs (Intel Xeon).", "r²SCAN+rVV10 single point of a slab in our DFT code (288 atoms): 2,085 s on 60 vCPUs (Intel Xeon).", "r²SCAN+rVV10 relaxation of a slab in our DFT code (88 atoms): 97 s on 16 vCPUs (Intel Xeon).", "r²SCAN+rVV10 single point of a slab in our DFT code (88 atoms): 47 s on 16 vCPUs (Intel Xeon).", "r²SCAN+rVV10 relaxation of a slab in our DFT code (200 atoms): 2,384 s on 16 vCPUs (Intel Xeon).", "r²SCAN+rVV10 single point of a slab in our DFT code (200 atoms): 535 s on 16 vCPUs (Intel Xeon)."]}